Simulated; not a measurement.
{"material": "amorphous Ge₃₈As₅Se₄₉S₈", "family": "chalcogenide glasses", "design": {"Ge": 38, "As": 5, "Sb": 0, "Si": 0, "Ga": 0, "chalcogens": {"Se": 86, "S": 14}}, "nominal_atomic_percent": {"Ge": 38, "As": 5, "Se": 49.02, "S": 7.98}, "method": "One small cell of this glass, which a learned potential quenched from the melt. r²SCAN-D3 in the DFT code relaxed the atoms without spin, in a cell whose volume the potential had set, and HSE06 was run on the result. A gap lies between a cell's highest filled and lowest empty levels at Γ. The gap without tail states leaves about four orbitals per hundred atoms out of each band. The formation energy is from the elements' crystals, with no correction. The quench is many orders of magnitude faster than any real melt's, and the glass has no hydrogen or pores, so a deposited film may be denser or lighter. This composition may crystallise or unmix when it is really melted. In tests r²SCAN-D3 lowered the potential's resting cells by 20 to 75 meV/atom, so the potential's structures are approximate.", "check_against_measurements": "None of these values has been checked against measurements.", "atoms_in_the_cell": {"As": 4, "Ge": 31, "S": 7, "Se": 40}, "shows_crystalline_order": false, "formation_energy_ev_per_atom": -0.162, "r2scan_gap_ev": 0.835, "r2scan_gap_without_tail_states_ev": 1.509, "hse06_gap_ev": 1.239, "hse06_gap_without_tail_states_ev": 1.962, "relaxation": {"converged": true, "steps": 17, "energy_change_ev": -3.114, "largest_force_left_ev_per_angstrom": 0.056}, "structure_from_the_learned_potential": {"cubic_cell_side_angstrom": 13.253, "positions_angstrom": {"As": [[10.356, 2.701, 8.788], [2.626, 6.275, 3.863], [11.614, 2.367, 3.085], [0.473, 1.377, 9.724]], "Ge": [[7.17, 4.491, 9.823], [8.821, 9.32, 1.769], [13.14, 8.24, 12.989], [2.177, 3.275, 12.783], [8.455, 5.596, 3.422], [7.081, 11.686, 10.236], [5.404, 7.466, 3.273], [11.178, 12.284, 6.102], [9.924, 7.192, 10.446], [10.981, 10.87, 11.607], [0.577, 4.32, 5.871], [0.69, 7.856, 3.473], [0.568, 0.773, 5.574], [7.788, 7.585, 0.152], [4.257, 9.722, 9.297], [6.276, 12.676, 2.675], [9.449, 0.468, 0.7], [4.017, 0.144, 11.449], [6.503, 11.031, 4.611], [6.119, 7.646, 11.539], [1.296, 7.995, 9.958], [8.019, 3.931, 6.47], [1.284, 11.173, 11.279], [12.907, 0.93, 12.012], [8.038, 10.727, 6.685], [2.743, 2.272, 3.114], [3.512, 10.15, 2.876], [6.237, 1.959, 3.073], [4.246, 5.981, 11.449], [9.273, 3.243, 3.084], [10.49, 8.652, 5.005]], "S": [[12.777, 6.983, 11.172], [9.921, 7.381, 3.142], [0.957, 12.608, 12.974], [6.255, 10.737, 8.245], [4.13, 8.449, 1.595], [6.514, 3.353, 8.0], [7.141, 9.194, 3.413]], "Se": [[4.181, 12.091, 1.674], [2.086, 9.131, 12.358], [2.626, 2.316, 10.546], [2.861, 11.936, 9.613], [8.129, 1.99, 4.866], [11.504, 1.533, 5.492], [2.483, 5.898, 6.183], [2.977, 6.149, 9.47], [11.696, 10.025, 0.452], [2.624, 5.595, 13.148], [1.277, 4.22, 3.252], [10.51, 0.122, 11.709], [8.428, 2.611, 0.895], [4.301, 10.201, 5.124], [1.873, 2.355, 6.707], [1.133, 10.142, 2.993], [0.196, 11.977, 6.723], [10.105, 4.608, 7.347], [6.725, 5.924, 1.691], [7.099, 5.81, 5.365], [12.662, 7.831, 5.535], [9.514, 12.321, 7.773], [9.073, 8.531, 6.896], [13.022, 6.736, 1.566], [5.579, 3.992, 11.51], [12.635, 10.753, 9.914], [7.265, 6.911, 9.476], [11.193, 0.164, 2.251], [12.539, 3.447, 9.553], [13.141, 2.882, 0.111], [7.789, 11.985, 0.851], [3.767, 2.178, 0.952], [9.132, 3.464, 10.717], [5.955, 0.666, 10.108], [10.524, 10.902, 4.21], [1.405, 0.322, 3.396], [5.422, 10.003, 11.497], [9.143, 9.552, 10.927], [9.666, 6.335, 12.747], [4.468, 2.393, 4.706]]}}, "structure_relaxed_by_dft": {"cubic_cell_side_angstrom": 13.253, "positions_angstrom": {"As": [[10.555, 2.82, 8.567], [2.736, 6.189, 4.009], [11.683, 2.368, 2.854], [0.499, 1.677, 9.975]], "Ge": [[7.259, 4.293, 9.81], [8.933, 9.593, 1.741], [13.176, 8.383, 13.094], [2.293, 3.552, 12.86], [8.326, 5.45, 3.283], [7.138, 11.496, 10.221], [5.39, 7.472, 3.273], [10.757, 12.594, 5.56], [10.188, 6.75, 10.575], [10.844, 10.687, 11.579], [0.796, 4.435, 6.227], [0.811, 7.838, 3.66], [0.457, 1.028, 5.617], [7.968, 7.718, 0.099], [4.214, 9.733, 8.958], [6.283, 12.724, 2.885], [9.377, 0.165, 0.669], [3.946, 0.081, 11.558], [6.629, 10.789, 4.533], [6.292, 7.56, 11.484], [1.218, 8.055, 9.953], [7.934, 3.796, 6.364], [1.085, 11.429, 11.162], [12.515, 1.377, 12.159], [7.934, 10.562, 6.674], [2.718, 2.392, 3.213], [3.543, 10.186, 2.969], [6.138, 2.165, 3.058], [4.412, 5.975, 11.462], [9.271, 3.09, 2.914], [10.442, 8.358, 4.99]], "S": [[12.773, 7.037, 11.387], [10.13, 6.76, 3.313], [0.861, 12.884, 12.776], [6.106, 11.035, 8.025], [4.21, 8.56, 1.616], [6.588, 3.113, 7.991], [7.326, 8.985, 3.379]], "Se": [[4.124, 12.226, 1.95], [1.981, 9.342, 12.162], [2.625, 2.546, 10.609], [2.813, 11.972, 9.569], [8.188, 1.882, 4.828], [11.745, 2.413, 5.253], [2.864, 6.005, 6.339], [3.026, 6.353, 9.587], [11.798, 10.211, 0.435], [3.001, 5.802, 0.083], [1.199, 4.298, 3.535], [9.853, 12.876, 11.622], [8.468, 2.357, 0.745], [4.441, 10.045, 5.167], [1.957, 2.312, 6.837], [1.202, 10.191, 3.344], [12.988, 12.327, 6.643], [9.95, 4.718, 7.183], [6.668, 6.005, 1.613], [6.86, 5.492, 5.157], [12.645, 7.679, 5.645], [9.37, 12.149, 7.605], [8.987, 8.351, 6.866], [13.163, 6.884, 1.639], [5.688, 3.91, 11.528], [12.443, 10.906, 9.84], [7.365, 6.681, 9.438], [11.19, 0.035, 2.178], [12.636, 3.774, 9.313], [0.059, 3.309, 0.153], [7.605, 11.785, 0.978], [3.765, 2.276, 1.079], [9.347, 3.438, 10.602], [6.099, 0.45, 10.626], [10.469, 10.507, 4.052], [1.224, 0.549, 3.396], [5.305, 9.781, 11.24], [9.249, 9.129, 10.878], [9.54, 6.014, 12.843], [4.441, 2.204, 4.791]]}}, "run_times": ["a learned potential's quench at 0.5 K/ps in LAMMPS, 4 melts to a run, 4 runs (400 atoms): 6,695 to 7,127 s each on 4 vCPUs (AMD EPYC).", "a learned potential's quench of 6 small cells in LAMMPS (79 atoms): 259 s on 4 vCPUs (Intel Xeon).", "r²SCAN-D3 relaxation, 6 runs (78 to 82 atoms): 139 to 260 s each on 16 vCPUs (AMD EPYC, Intel Xeon).", "r²SCAN-D3 single point, 6 runs (78 to 82 atoms): 9 to 19 s each on 16 vCPUs (AMD EPYC, Intel Xeon).", "HSE06 single point, 6 runs (78 to 82 atoms): 25 to 54 s each on 16 vCPUs (AMD EPYC, Intel Xeon)."]}